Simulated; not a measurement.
{"reaction": "Ta(CH3)3Cl2 + CH3CH2OH → Ta(CH3CH2O)(CH3)3Cl + HCl", "what": "Protolysis in the gas: the CH3CH2O of CH3CH2OH takes the place of Cl on Ta, and that leaves with its H.", "about": "One reaction of two uncharged molecules in the gas. The first is a precursor for atomic layer or chemical vapour deposition, a fragment of one or the product of its earlier exchanges, and the other a co-reactant, etchant, by-product or radical that it may meet. Such reactions run where doses overlap, and are only analogues of those on a surface. The reaction was listed by rule, so the same pair may react faster in another way, and its molecules may never have been made. Each is taken as a monomer, though some, such as BH3 and many of Al's, dimerise. Formulas show which atoms are joined, and no multiple bonds.", "method": {"program": "PySCF 2.15.1, in Gaussian basis sets with density fitting. Elements beyond Kr have scalar-relativistic core potentials, and lighter ones no relativity.", "search": "The learned potential OrbMol-v2 searched each molecule's shapes, conformers and spins. It sought the path from random guesses with the bonds half made, and by drawing the free molecules together, and followed each saddle down on both sides. Isomers of one complex are taken to interconvert freely.", "structures": "The lowest few forms of each molecule and the lowest path's saddles were relaxed in ωB97X-D3(BJ), in def2-TZVP with def2-SVP on C and H. So were that path's intermediates, and the reactants' complex and the deepest one where the potential binds them by over 34 kJ/mol, in one whole spin. That functional also gave the harmonic vibrations (by finite differences), the dipoles, the Mayer bond orders and the Hirshfeld charges, whose free atoms are spherical, spin-restricted Hartree–Fock ones.", "energies": "Single points on those structures in def2-TZVPD, with no counterpoise correction. ωB97M-V is the main method, and each molecule has the spin that is lowest in it. Open shells are unrestricted, and so is a singlet saddle, pair's complex or molecule with a partly filled d shell, where ωB97X-D3(BJ) finds that lower. Those states were tested for stability only in that functional, from which the others start. The d⁰ molecules of Cr, Ru and Os were tested too, unless a doubt says otherwise, but are taken as open shells only where all four functionals prefer that by 8 kJ/mol or more, since exact exchange favours it. Other singlet molecules are restricted and untested. r²SCAN has no exact exchange, and usually puts barriers too low. Spin–orbit coupling is left out, but for the levels of free O, OH and halogen atoms, which are from separate first-order PBE0 runs in our DFT code.", "CCSD(T)": "On restricted Hartree–Fock orbitals with a frozen core, in def2-TZVPP, plus MP2's change on going to def2-QZVPP. It isn't extrapolated to a complete basis. Transition metals' outer s and p shells, and the d shells of Ga to Br and In to I, are correlated in these valence bases with no counterpoise correction, which overbinds their saddles and complexes (by up to 26 kJ/mol, or 39%, in a few tests in MP2).", "thermal_terms": "Ideal gases at 1 bar, of rigid rotors with unscaled harmonic vibrations, each in one conformer. The entropy of modes under about 100 cm⁻¹ is damped by Grimme's formula. All the methods share these terms.", "rates": "Transition-state theory from the free reactants over each saddle, with Eckart's tunnelling. That is in series with their meeting, as hard spheres 5 Å across, and with the products' parting, by detailed balance with such a meeting (or for a single product, with its falling apart at kT/h). They're forward rates, in the limit of high pressure, with any complex in a steady state. An error of 10 kJ/mol changes one eightfold at 300 °C. The shared entropies' error can be tenfold too, and isn't in the spread."}, "known_errors": ["Against measurements on small molecules, ωB97M-V missed three of our five marks. Its reaction enthalpies are off by 7 kJ/mol on average (8%) in 27 cases with no transition metal, which passed, and by 20 (24%) in 14 with one, which missed. Its 16 rates of abstraction are off threefold on average, which passed. Its 12 other rates are off twentyfold, and their changes between like cases by 106%, which missed. The worst are its only two of transition metals: Ti(NMe2)4 with NH3 is ten million times too slow, for no known reason, and Fe(CO)4 with H2, which changes spin, 20,000 times too fast. Its 20 activation energies are off by 7 kJ/mol (42%), which missed. In that order CCSD(T), which lacks that Ti case, is off by 6%, 16%, elevenfold, eightfold and 21%. Four more cases have no calculated rate. Nearly all the rates are of silanes and germanes, and none is of Mo, W, Ru, Rh or Ir, nor of an exchange between centres, a silylation, an addition to an oxo or a transfer of O.", "In 47 random cases with a rate, most of them small, a separate search from other random starts gave one over ten times higher in 1 (2%), by 300,000 times, and over ten times lower in 2.", "DFT refines only the potential's lowest saddle for a stage, unless that fails. "], "molecules": {"Ta(CH3)3Cl2": {"spin": "singlet", "reacting_bonds": ["Ta–Cl 2.33 Å, order 1.11"], "charges_e": ["Ta +0.68"], "dipole_D": 0.05, "symmetry_number": 6}, "CH3CH2OH": {"spin": "singlet", "reacting_bonds": ["H–O 0.96 Å, order 0.98"], "dipole_D": 1.66, "symmetry_number": 1}, "Ta(CH3CH2O)(CH3)3Cl": {"spin": "singlet", "reacting_bonds": ["Ta–O 1.85 Å, order 1.21"], "charges_e": ["Ta +0.71"], "dipole_D": 4.62, "symmetry_number": 1}, "HCl": {"spin": "singlet", "reacting_bonds": ["H–Cl 1.28 Å, order 0.99"], "dipole_D": 1.26, "symmetry_number": 1}}, "reaction_enthalpy_at_298_K_kJ_mol": {"ωB97M-V": -17.6, "PW6B95-D3(BJ)": -15.4, "PBE0-D3(BJ)": -12.9, "r²SCAN-D4": -16.8, "CCSD(T)": -24.3, "range": "11.4 kJ/mol, 66% of their mean size", "signs": "agree"}, "of_which_zero_point_kJ_mol": -9.8, "reaction_entropy_at_298_K_J_mol_K": -11.0, "ωB97M-V_reaction_free_energy_at_1_bar_kJ_mol": {"100 °C": -13.1, "200 °C": -11.5, "300 °C": -9.9, "400 °C": -8.3}, "paths": [{"whole_spin": "singlet", "tries": 176, "path": "The lowest found. A lower one may exist.", "stages": [{"imaginary_mode_cm-1": "707i", "enthalpy_over_the_free_reactants_at_298_K_kJ_mol": {"ωB97M-V": 12.7, "PW6B95-D3(BJ)": 15.7, "PBE0-D3(BJ)": 11.5, "r²SCAN-D4": 3.8, "range": "11.9 kJ/mol, 109% of their mean size", "signs": "agree"}, "of_which_zero_point_kJ_mol": -5.4, "entropy_at_298_K_J_mol_K": -182.2, "parting": ["Ta–Cl 2.98 Å, order 0.34", "H–O 1.24 Å, order 0.36"], "forming": ["Ta–O 2.02 Å, order 0.74", "H–Cl 1.51 Å, order 0.58"], "charge_on_the_first_reactants_atoms_e": -0.11, "structure_Å": "Ta 0.00 0.00 0.00; C 1.77 1.19 0.06; H 1.76 1.96 -0.73; H 2.70 0.60 -0.05; H 1.77 1.68 1.05; C -1.61 0.84 1.16; H -1.68 1.93 0.95; H -2.56 0.38 0.85; H -1.49 0.71 2.24; C -0.40 -1.95 -0.81; H -0.83 -1.91 -1.82; H 0.50 -2.58 -0.84; H -1.13 -2.42 -0.12; Cl 1.17 -0.05 -2.74; Cl 0.72 -1.10 1.92; C -3.12 0.28 -2.38; H -4.09 0.66 -2.73; H -3.30 -0.43 -1.55; H -2.65 -0.27 -3.21; C -2.24 1.43 -1.93; H -2.07 2.15 -2.75; H -2.70 1.98 -1.09; O -0.97 0.96 -1.49; H -0.12 0.62 -2.33"}], "lowest_complexes_found": [{"what": "the reactants' complex", "enthalpy_over_the_free_reactants_at_298_K_kJ_mol": {"ωB97M-V": -37.6, "PW6B95-D3(BJ)": -31.0, "PBE0-D3(BJ)": -27.7, "r²SCAN-D4": -31.2, "range": "9.9 kJ/mol, 31% of their mean size", "signs": "agree"}, "entropy_at_298_K_J_mol_K": -165.2, "parting": ["Ta–Cl 2.35 Å, order 1.08", "H–O 0.97 Å, order 0.94"], "forming": ["Ta–O 2.46 Å, order 0.24", "H–Cl 3.27 Å, order 0.00"], "charge_on_the_first_reactants_atoms_e": -0.19}]}], "rates": {"°C": [100, 200, 300, 400], "log10_rate_constant_cm3_per_molecule_and_s": {"ωB97M-V": [-17.5, -17.0, -16.6, -16.3], "PW6B95-D3(BJ)": [-18.0, -17.3, -16.9, -16.5], "PBE0-D3(BJ)": [-17.4, -16.9, -16.5, -16.2], "r²SCAN-D4": [-16.3, -16.0, -15.8, -15.6], "range": [1.7, 1.3, 1.1, 0.9]}, "ωB97M-V_log10_chance_per_collision": [-8.1, -7.6, -7.2, -6.9], "ωB97M-V_limited_at_300_°C_by": "a saddle", "ωB97M-V_tunnelling_factor_at_the_highest_saddle": [1.4, 1.2, 1.2, 1.1]}, "run_times": ["search over shapes, conformers and spins, with the learned potential OrbMol-v2, 4 runs (2 to 22 atoms): 10 to 65 s each on 4 vCPUs (AMD EPYC, Intel Xeon).", "ωB97X-D3(BJ) relaxations and vibrations, and single points in four functionals, in PySCF, 2 runs (15 to 22 atoms): 556 to 1,370 s each on 8 vCPUs (AMD EPYC).", "ωB97X-D3(BJ) relaxations and vibrations, and single points in four functionals, in PySCF, 2 runs (2 to 9 atoms): 8 to 112 s each on 4 vCPUs (AMD EPYC, Intel Xeon).", "search for a reaction's path, with the learned potential OrbMol-v2, 2 runs (24 atoms): 974 to 1,041 s each on 16 vCPUs (AMD EPYC).", "ωB97X-D3(BJ) saddle search and vibrations, and single points in four functionals, in PySCF (24 atoms): 3,063 s on 8 vCPUs (AMD EPYC).", "ωB97X-D3(BJ) relaxation of a complex, its vibrations, and single points in four functionals, in PySCF (24 atoms): 2,990 s on 8 vCPUs (AMD EPYC).", "CCSD(T) in a triple-zeta basis, and MP2 in that and a quadruple-zeta one, in PySCF (15 atoms): 2,307 s on 16 vCPUs (AMD EPYC).", "CCSD(T) in a triple-zeta basis, and MP2 in that and a quadruple-zeta one, in PySCF, 2 runs (2 to 9 atoms): 4 to 73 s each on 4 vCPUs (AMD EPYC, Intel Xeon).", "CCSD(T) in a triple-zeta basis, and MP2 in that and a quadruple-zeta one, in PySCF (22 atoms): 12,340 s on 32 vCPUs (AMD EPYC)."]}